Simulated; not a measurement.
{"formula": "Mn4GaSe8", "space_group": "F-43m", "property": "magnetocrystalline anisotropy and orbital moments", "method": {"name": "r²SCAN with spin–orbit coupling, by second variation with a local stand-in for r²SCAN's exchange–correlation kernel in the spins' response", "program": "dft", "known_error": "We haven't tested its orbital moments against measurements."}, "notes": ["These values belong to the calculated collinear order, which may well not be the real one, and another order would have others.", "Orbital moments are means over a site's atoms, within atomic spheres, in second variation, and positive where parallel to the atom's spin.", "The finest k-mesh has 125 points, with 160 empty bands and a smearing of 0.1 eV.", "An element's sites are numbered as they come in the structure.", "The remaining notes are on the crystal's structure and ground state.", "Without a U, r²SCAN can turn an insulating sulfide or selenide with moments into a metal, as r²SCAN did GaV₄S₈ in our tests, though most such metals had no gap in HSE06 either.", "r²SCAN can give a metal moments that are too large, or that the real one lacks, and can choose the wrong order."], "caution": "The crystal's structure or ground state is in some doubt; see the notes after the results.", "structure": {"cell": {"a": 10.479}, "sites": [["Mn", "16e", 0.3834, 0.3834, 0.3834], ["Ga", "4a", 0, 0, 0], ["Se", "16e", 0.134, 0.134, 0.134], ["Se", "16e", 0.622, 0.622, 0.622]], "relaxed_in": "r²SCAN", "starting_structure": "a guess, made by putting other elements into another crystal's structure, and relaxing or resizing it with learned potentials"}, "values": {"anisotropy_constant_MJ_per_m3": null, "spin_magnetisation_T": 0.61, "orbital_moments_μB": {"spins along a": {"Mn": 0.02, "Se1": 0.005, "Se2": 0.015}}}, "ground_state": {"method": "r²SCAN", "program": "dft", "energy_above_hull_meV_per_atom": 24, "magnetic_order": "ferromagnetic"}, "notes_on_the_results": {"notes": ["Spin–orbit coupling is added to the collinear state by second variation. In r²SCAN the spin moments within atomic spheres are Mn 3.79, Ga 0.05, Se1 −0.07, Se2 −0.17 μB.", "The crystal and its order are cubic, so to second order in the coupling no direction is favoured. The fourth-order constant that is left isn't calculated. In a metal it is usually some hundredths of a MJ/m³, but can be much more where an atom has a large orbital moment.", "The remaining notes are on the crystal's structure and ground state.", "The Mn ions lie on a symmetry axis and, by a rough count from the net moment, may have their d level partly filled, and no run started from a Jahn–Teller distortion that alternates from ion to ion. So r²SCAN could have missed a gap that needs such a distortion, or an order of the orbitals or charges."]}, "run_times": {"this_property": ["r²SCAN single point with force-theorem magnetic anisotropy (13 atoms, 5×5×5 k-mesh, spin-polarised): 1.9 min on 4 vCPUs (AMD EPYC)."]}}